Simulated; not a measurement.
{"property": "local vibrational modes of a defect", "host": "cubic BN", "formula": "BN", "defect": "a vacancy of B paired with an interstitial H", "symbol": "v_B–H_i", "charge": "0", "space_group_of_the_host": "F-43m", "series": ["Local modes of an interstitial H paired with another defect, in cubic BN", "Local modes of v_B–H_i in cubic BN, by charge", "Local modes of v_B–H_i(0) across hosts"], "method": "Every value is calculated by DFT, and not measured, in the plane-wave PAW program VASP 6.6.1, and is in the meta-GGA r²SCAN unless it's under another method's name. The cell has 96 sites, on the lattice of r²SCAN in our DFT code, with one mean-value k-point, a cutoff of 500 eV and the PAW files B_GW, H_GW and N_GW_new. Each run began with a rough one in PBEsol. The form and spin that it starts from were the lowest at this charge in HSE06, in a search of many sites, shapes and spins in our DFT code, on an earlier build, in which this charge is stable for some Fermi levels. That leaves out states whose carrier spreads into the host's bands. Such a search misses a lower form in about 4% of cases. r²SCAN relaxed that start, and moved the light atom (H#1) by ±0.02 Å along three axes. The other force constants began as the perfect supercell's in r²SCAN, with guessed springs for new bonds. Those that a local mode needs were then calculated, by further moves along it, until at least 95% of it lay along calculated moves. That analysis is by our own code. To compare methods, the screened hybrid HSE06 and the GGAs PBEsol and RPBE were each set to relax the defect in that cell, and to move it there along the highest of those modes, up to three (only the highest of a degenerate set), allowing for a small change in their shape. All keep that one lattice. Each method's own would change its values. A stretch's anharmonic levels solve Schrödinger's equation on r²SCAN's curve along that mode alone. That leaves out its coupling to bends, rotation and the neighbours' own motion, which matters most for H between two atoms or in a strong hydrogen bond. There is no dispersion term, spin–orbit coupling, temperature or zero-point expansion of the lattice.", "lab_check": "For modes of H, r²SCAN passed a check against 43 measured lines, mostly stretches, in Si, Ge, III–V and II–VI compounds and oxides. Taking the anharmonic fundamental where one is given, it was 3.3% off on average and 12% at worst, and its changes between defects in one host were 15% off, with the right sign in all 61 that were over 3%. Ten of those stretches have only a harmonic value, which was 5% too high on average. With the same anharmonic shifts, HSE06 was about 4% off (mostly too high), PBEsol 6% (mostly too low) and RPBE 3%. Over both H and heavier atoms, 45 isotope shifts were 4.6% off. Most of the measured lines were read in abstracts, reviews and tables, and no mode in a gap of the host's bands was among them.", "known_error": "In 95 defects in oxides, nitrides and other crystals with wide gaps, a cell of about twice this size changed local modes by 0.5% on average and 2.6% at most, but for one that relaxed otherwise. A 2×2×2 k-mesh changed those of about 120 defects by 0.2% on average and 3% at most. Harder PAW files at 950 eV changed 115 defects' modes by 0.5% on average and 7% at most. Moving every atom changed three defects' by at most 0.2%. A mode near a band's edge can count as local in one cell and not in another, and one can be missed if it's weakly localised, above all in a gap, or if it lies mostly on a displaced neighbour. Under 1,000 cm⁻¹ HSE06's values, which come from its forces, are now and then rough. ", "definitions": "A local mode here lies outside the perfect crystal's phonon bands (over 1% above their top, or in a gap and 2.5% clear of them), and has at least 30% of its kinetic energy on the light atoms and their neighbours. The defect's other atoms may have modes of their own, which are given apart, and only where they were calculated and lie over 2% above the bands. The point group is that of the atoms within about 3 Å of the defect, to 0.05 Å. Modes that it makes degenerate are given as one, at their mean, since the cell's shape and its k-points can split them, and can lower the point group too. Wavenumbers are harmonic unless they're called anharmonic, and are for each element's commonest isotope. Whether a mode shows in infrared absorption or Raman scattering isn't calculated. A light atom's force constants and own wavenumbers are with every other atom held, along its three principal axes, and aren't lines of a spectrum. Its quartiles are those of the wavenumbers among which its kinetic energy along that axis is shared once all atoms move. Inside the host's bands these are rough, since they rest mostly on the perfect crystal's force constants, and are no sharp lines. A small v is a vacancy.", "structure_in_r²SCAN": {"shape": "One H lies between the sites, with 1 N at 1.02 Å. A 4-fold site of B is empty, 0.65 Å from the H.", "point_group": "C3v", "atoms_Å": {"H#1": "0.000 0.000 0.000", "N#2": "-0.584 -0.589 0.595", "N#3": "-0.586 1.362 -1.359", "N#4": "1.364 -0.588 -1.357", "N#5": "1.371 1.365 0.599"}, "largest_force_left_eV/Å": 0.003}, "electrons_in_r²SCAN": {"net_spin_μB": 2, "moments_in_the_atoms'_spheres_μB": {"N#3": 0.4, "N#4": 0.41, "N#5": 0.45}, "least_gap_within_one_spin_at_the_k_point_eV": 1.05, "energies_of_other_net_spins_above_it_unrelaxed_eV": {"0 μB, with every electron paired (opposed spins weren't tried, and may lie lower)": 0.73, "4 μB": 5.62}}, "top_of_the_host's_phonon_bands_in_r²SCAN": "1312 cm⁻¹, from the force constants of a perfect cell of 216 sites. Those lack the long-range field of the longest longitudinal optical waves, which may lie higher, or in a gap. Without that field a gap among the optical bands can also close, and a mode in it then isn't listed.", "local_modes": [{"r²SCAN_wavenumber_cm⁻¹": 3297, "degeneracy": 1, "lies": "151% above the host's phonon bands", "motion": "It mainly stretches N#2–H#1.", "shares_of_its_kinetic_energy": {"H#1": 0.94, "N#2": 0.06}, "moves_for_a_longest_of_1": {"H#1": "0.58 0.58 -0.58", "N#2": "-0.04 -0.04 0.04"}, "changes_of_bonds_with_those_moves": {"H#1–N#2": 1.07}, "direction_of_H#1's_move": "0° from a ⟨111⟩ direction", "isotopes_in_r²SCAN": [{"change": "D in place of H at H#1", "wavenumber_cm⁻¹": 2408, "shift_cm⁻¹": -888.2, "ratio_of_H's_to_D's": 1.369}, {"change": "¹⁵N in place of ¹⁴N at N#2", "wavenumber_cm⁻¹": 3290, "shift_cm⁻¹": -6.9}], "anharmonic_in_r²SCAN": {"fundamental_cm⁻¹": 3091, "change_from_the_harmonic_%": -6.2, "first_overtone_cm⁻¹": 5956, "fundamental_with_D_cm⁻¹": 2300, "ratio_of_H's_to_D's": 1.344, "change_in_N#2–H#1_in_Å_and_energy_in_eV": ["-0.265 2.644", "-0.133 0.458", "0.000 0.000", "0.133 0.244", "0.265 0.722", "0.398 1.204", "0.531 1.580"]}, "by_method_cm⁻¹": {"r²SCAN": 3297, "HSE06": 3337, "PBEsol": 3099, "RPBE": 3220, "r²SCAN with harder PAW files at 950 eV": 3340}, "methods'_range_as_%_of_their_mean": 7.3}], "light_atoms_in_r²SCAN": [{"atom": "H#1", "neighbours_Å": {"N#2": 1.021}, "nearest_N_O_or_F_that_it_faces": "N#3, at 2.01 Å from it and 2.76 Å from N#2, with an angle of 128° at the H", "principal_axes": [{"axis": "-0.58 -0.58 0.58", "force_constant_eV/Å²": 37.8, "own_wavenumber_cm⁻¹": 3195, "quartiles_cm⁻¹": [3300, 3300, 3300]}, {"axis": "0.32 0.49 0.81", "force_constant_eV/Å²": 5.35, "own_wavenumber_cm⁻¹": 1201, "quartiles_cm⁻¹": [1120, 1300, 1300]}, {"axis": "-0.75 0.65 -0.10", "force_constant_eV/Å²": 5.19, "own_wavenumber_cm⁻¹": 1183, "quartiles_cm⁻¹": [1100, 1290, 1290]}], "harmonic_zero_point_energy_saved_by_D_meV": 99}], "bonds_by_method_Å": {"H#1–N#2": {"r²SCAN": 1.021, "HSE06": 1.02, "PBEsol": 1.041, "RPBE": 1.028, "r²SCAN with harder PAW files at 950 eV": 1.02}, "H#1···N#3": {"r²SCAN": 2.011, "HSE06": 2.015, "PBEsol": 1.996, "RPBE": 1.999, "r²SCAN with harder PAW files at 950 eV": 2.013}}, "host_crystal": {"primitive_cell_Å": ["1.8049 -1.8049 0.0000", "-1.8049 0.0000 -1.8049", "1.8049 1.8049 0.0000"], "supercell_matrices": {"96 sites": [[2, -2, 0], [4, 3, 3], [-2, 1, 3]]}}, "run_times": ["r²SCAN relaxation, force constants and local modes, in VASP, in the small cell (96 atoms): 4,031 s on 16 vCPUs (AMD EPYC).", "HSE06 relaxation and displacements, in VASP, in the small cell (96 atoms): 567 s on 32 vCPUs (AMD EPYC).", "PBEsol relaxation and displacements, in VASP, in the small cell (96 atoms): 228 s on 16 vCPUs (Intel Xeon).", "RPBE relaxation and displacements, in VASP, in the small cell (96 atoms): 201 s on 16 vCPUs (Intel Xeon).", "r²SCAN relaxation and displacements, in VASP, in the small cell, with harder PAW files at 950 eV, begun again by direct minimisation as density mixing had failed (96 atoms): 7,277 s on 16 vCPUs (Intel Xeon).", "r²SCAN single point at another spin, in VASP, in the small cell, 2 runs (96 atoms): 139 to 159 s each on 16 vCPUs (AMD EPYC)."]}